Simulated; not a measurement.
{"formula": "Cs2LiLuBi2", "space_group": "Ibam", "property": "band gap", "method": {"name": "HSE06, without phonons or spin–orbit coupling, but for the values that name the coupling", "program": "dft", "known_error": "In our tests on 56 compounds of Tl, Pb or Bi, HSE06 without spin–orbit coupling missed the measured gap by 0.5 eV on average, and was usually too wide."}, "notes": ["HSE06's band edges were sought on its k-mesh, at points where the ground state's bands lie at or near their edges, and where its own levels pointed to a narrower gap. So a place that symmetry doesn't fix is usually taken from those bands, and is only rough.", "The change that spin–orbit coupling makes to the gap is from HSE06 made self-consistent with it.", "In our tests on 16 gaps under 4 eV, HSE06 with the coupling was 0.2 eV narrower than measured on average, and it can be 1 eV narrower in an ionic crystal.", "Coordinates of k are in the reciprocal axes of the conventional cell."], "values": {"band_gap_eV": 1.42, "gap_type": "indirect", "valence_top_at": "near k = (0.5, 0, 0)", "conduction_bottom_at": "Γ", "least_direct_gap_eV": 1.67, "least_direct_gap_at": "near k = (0.5, 0, 0)", "band_gap_with_spin_orbit_eV": 1.25, "least_direct_gap_with_spin_orbit_eV": 1.5}, "structure": {"cell": {"a": 7.35, "b": 17.489, "c": 7.389}, "sites": [["Cs", "8j", 0.2232, 0.1791, 0], ["Li", "4a", 0, 0, 0.25], ["Lu", "4b", 0.5, 0, 0.25], ["Bi", "8j", 0.2438, 0.4094, 0]], "relaxed_in": "r²SCAN+rVV10", "starting_structure": "a guess, made by putting other elements into another crystal's structure, and relaxing or resizing it with learned potentials"}, "ground_state": {"method": "r²SCAN+rVV10", "program": "dft", "energy_above_hull_meV_per_atom": 0, "band_gap_eV": 1.31, "band_gap_with_spin_orbit_eV": 1.14, "magnetic_order": "none"}, "run_times": {"this_property": ["HSE06 single point with band energies, 2 runs (12 atoms): 20 s (9 k-points, bands at 1 k-point) and 73 s (32 k-points, bands at 4 k-points) on 16 vCPUs (Intel Xeon).", "HSE06+SOC single point with band energies (12 atoms, 9 k-points, bands at 1 k-point): 1.7 min on 32 vCPUs (Intel Xeon).", "Together these used 78 vCPU-minutes."]}}